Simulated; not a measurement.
{"formula": "SrAu2F12", "space_group": "P-4m2", "property": "surface energy and band edges", "of": {"face": "(1 0 2)", "terminations": ["F, with 2 F at 1.04 Å, F at 1.51 Å, SrAu at 1.69 Å and 2 F at 2.40 Å beneath it as cut", "F, with 2 F at 1.12 Å, F at 1.51 Å, Au at 1.66 Å and 2 F at 2.32 Å beneath it as cut"]}, "method": {"name": "r²SCAN+rVV10 on a slab", "program": "dft"}, "notes": ["The cut isn't flat, but goes round some atoms.", "The cut breaks 3.6 Sr–F (2.61 to 3.05 Å) bonds per nm², for the two new faces together.", "The slab's two sides differ, so its energy and stress are their means, and any pair of numbers is in the order of the terminations.", "The slab is bare and stoichiometric. A learned potential (PET-OMat) chose its cut.", "The values leave out spin–orbit coupling.", "The remaining notes are on the crystal's structure and ground state.", "In our tests on compounds of Rh, Ir, Pd, Pt or Au with oxygen or a halogen, the gap in r²SCAN+rVV10 was typically 30 to 50% narrower than HSE06's, which may itself be too wide.", "With spin–orbit coupling a gap in r²SCAN+rVV10 is usually too narrow, so it needn't be nearer the real one than the gap without."], "caution": "Some of these results are doubtful; see the notes after them.", "structure": {"cell": {"a": 6.08, "c": 6.505}, "sites": [["Sr", "1a", 0, 0, 0], ["Au", "2g", 0, 0.5, 0.2587], ["F", "2g", 0, 0.5, 0.549], ["F", "2g", 0, 0.5, 0.9637], ["F", "8l", 0.2087, 0.2647, 0.2491]], "relaxed_in": "r²SCAN+rVV10", "starting_structure": "a guess, made by putting other elements into another crystal's structure, and relaxing or resizing it with learned potentials", "slab": {"atoms": 90, "thickness_A": 17.2, "surface_cell": {"a": 6.08, "b": 13.79, "gamma": 90.0}}}, "values": {"mean_surface_energy_J_per_m2": null, "ionisation_energy_eV": null, "electron_affinity_eV": null}, "ground_state": {"method": "r²SCAN+rVV10", "program": "dft", "energy_above_hull_meV_per_atom": 0, "magnetic_order": "none"}, "notes_on_the_results": {"notes": ["As cut, the slab has an electric field inside, from a polar cut or from charge that passes between its sides, and it wasn't relaxed. Another termination of this face needn't have one. Such a field tilts a slab's levels, and makes its energy depend on its thickness. So its figures are unreliable, and none is given as a value."], "on_the_method": {"known_error": "None applies, since it gives no value."}}, "run_times": {"this_property": ["The learned potential PET-OMat, first guess at the structure, which DFT may not use (15 atoms): 13 s on 4 vCPUs (AMD EPYC).", "The learned potential PET-OMat, screening and relaxations of candidate slabs, 4 runs (at most 128 atoms): from 2.8 min (1 face) to 9.4 min (12 faces) on 16 vCPUs (Intel Xeon), summing to 20 min.", "r²SCAN+rVV10 relaxation in a fixed cell, 2 runs (9 k-points, cell with vacuum): 15 s (45 atoms, 2 steps) and 17 s (30 atoms, 5 steps) on 16 vCPUs (AMD EPYC).", "r²SCAN+rVV10 single point, 6 runs: from 13 s (15 atoms, 4×4×4 k-mesh) to 32 s (30 atoms, 16 k-points, cell with vacuum) on 4 vCPUs (AMD EPYC), summing to 1.9 min.", "r²SCAN+rVV10 single point, 10 runs: from 20 s (45 atoms, 16 k-points, cell with vacuum) to 9.6 min (135 atoms, 27 k-points, cell with vacuum) on 16 vCPUs (AMD EPYC), summing to 24 min.", "r²SCAN+rVV10 single point with band energies (45 atoms, 16 k-points, bands at 10 k-points, cell with vacuum): 25 s on 16 vCPUs (AMD EPYC).", "r²SCAN+rVV10 single point with band energies, 2 runs (15 atoms, bands at 1 k-point): 9 s (32 k-points) and 13 s (54 k-points) on 4 vCPUs (AMD EPYC).", "HSE06 single point with band energies (15 atoms, 54 k-points, bands at 3 k-points): 29 s on 16 vCPUs (AMD EPYC).", "HSE06 single point (30 atoms, 4 k-points, cell with vacuum): 14 s on 16 vCPUs (AMD EPYC).", "Together these used 12 vCPU-hours.", "These runs were for 4 cuts of its faces together."]}}